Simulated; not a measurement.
{"reaction": "WO(CH3)3Cl + Al(CH3)3 → WO(CH3)4 + Al(CH3)2Cl", "what": "Exchange of ligands in the gas: Cl on W changes places with CH3 on the Al of Al(CH3)3.", "about": "One reaction of two uncharged molecules in the gas. The first is a precursor for atomic layer or chemical vapour deposition, a fragment of one or the product of its earlier exchanges, and the other a co-reactant, etchant, by-product or radical that it may meet. Such reactions run where doses overlap, and are only analogues of those on a surface. The reaction was listed by rule, so the same pair may react faster in another way, and its molecules may never have been made. Each is taken as a monomer, though some, such as BH3 and many of Al's, dimerise. Formulas show which atoms are joined, and no multiple bonds.", "method": {"program": "PySCF 2.15.1, in Gaussian basis sets with density fitting. Elements beyond Kr have scalar-relativistic core potentials, and lighter ones no relativity.", "search": "The learned potential OrbMol-v2 searched each molecule's shapes, conformers and spins. It sought the path from random guesses with the bonds half made, and by drawing the free molecules together, and followed each saddle down on both sides. Isomers of one complex are taken to interconvert freely.", "structures": "The lowest few forms of each molecule and the lowest path's saddles were relaxed in ωB97X-D3(BJ), in def2-TZVP with def2-SVP on C and H. So were that path's intermediates, and the reactants' complex and the deepest one where the potential binds them by over 34 kJ/mol, in one whole spin. That functional also gave the harmonic vibrations (by finite differences), the dipoles, the Mayer bond orders and the Hirshfeld charges, whose free atoms are spherical, spin-restricted Hartree–Fock ones. A structure that is marked as repeated is ωB97X-V's instead, as are its vibrations.", "energies": "Single points on those structures in def2-TZVPD, with no counterpoise correction. ωB97M-V is the main method, and each molecule has the spin that is lowest in it. Open shells are unrestricted, and so is a singlet saddle, pair's complex or molecule with a partly filled d shell, where ωB97X-D3(BJ) finds that lower. Those states were tested for stability only in that functional, from which the others start. The d⁰ molecules of Cr, Ru and Os were tested too, unless a doubt says otherwise, but are taken as open shells only where all four functionals prefer that by 8 kJ/mol or more, since exact exchange favours it. Other singlet molecules are restricted and untested. r²SCAN has no exact exchange, and usually puts barriers too low. Spin–orbit coupling is left out, but for the levels of free O, OH and halogen atoms, which are from separate first-order PBE0 runs in our DFT code.", "CCSD(T)": "On restricted Hartree–Fock orbitals with a frozen core, in def2-TZVPP, plus MP2's change on going to def2-QZVPP. It isn't extrapolated to a complete basis. Transition metals' outer s and p shells, and the d shells of Ga to Br and In to I, are correlated in these valence bases with no counterpoise correction, which overbinds their saddles and complexes (by up to 26 kJ/mol, or 39%, in a few tests in MP2).", "thermal_terms": "Ideal gases at 1 bar, of rigid rotors with unscaled harmonic vibrations, each in one conformer. The entropy of modes under about 100 cm⁻¹ is damped by Grimme's formula. All the methods share these terms.", "rates": "Transition-state theory from the free reactants over each saddle, with Eckart's tunnelling. That is in series with their meeting, as hard spheres 5 Å across, and with the products' parting, by detailed balance with such a meeting (or for a single product, with its falling apart at kT/h). They're forward rates, in the limit of high pressure, with any complex in a steady state. An error of 10 kJ/mol changes one eightfold at 300 °C. The shared entropies' error can be tenfold too, and isn't in the spread."}, "known_errors": ["Against measurements on small molecules, ωB97M-V missed three of our five marks. Its reaction enthalpies are off by 7 kJ/mol on average (8%) in 27 cases with no transition metal, which passed, and by 20 (24%) in 14 with one, which missed. Its 16 rates of abstraction are off threefold on average, which passed. Its 12 other rates are off twentyfold, and their changes between like cases by 106%, which missed. The worst are its only two of transition metals: Ti(NMe2)4 with NH3 is ten million times too slow, for no known reason, and Fe(CO)4 with H2, which changes spin, 20,000 times too fast. Its 20 activation energies are off by 7 kJ/mol (42%), which missed. In that order CCSD(T), which lacks that Ti case, is off by 6%, 16%, elevenfold, eightfold and 21%. Four more cases have no calculated rate. Nearly all the rates are of silanes and germanes, and none is of Mo, W, Ru, Rh or Ir, nor of an exchange between centres, a silylation, an addition to an oxo or a transfer of O.", "In 47 random cases with a rate, most of them small, a separate search from other random starts gave one over ten times higher in 1 (2%), by 300,000 times, and over ten times lower in 2.", "DFT refines only the potential's lowest saddle for a stage, unless that fails. "], "molecules": {"WO(CH3)3Cl": {"spin": "singlet", "reacting_bonds": ["W–Cl 2.30 Å, order 1.06"], "charges_e": ["W +0.70"], "dipole_D": 1.62, "symmetry_number": 1}, "Al(CH3)3": {"spin": "singlet", "reacting_bonds": ["Al–C 1.96 Å, order 1.05"], "dipole_D": 0.01, "symmetry_number": 6}, "WO(CH3)4": {"spin": "singlet", "reacting_bonds": ["W–C 2.15 Å, order 1.01"], "charges_e": ["W +0.75"], "dipole_D": 2.1, "symmetry_number": 4}, "Al(CH3)2Cl": {"spin": "singlet", "reacting_bonds": ["Al–Cl 2.11 Å, order 1.14"], "charges_e": ["Al +0.58"], "dipole_D": 2.18, "symmetry_number": 2}}, "reaction_enthalpy_at_298_K_kJ_mol": {"ωB97M-V": -10.2, "PW6B95-D3(BJ)": -1.4, "PBE0-D3(BJ)": -2.9, "r²SCAN-D4": -1.4, "CCSD(T)": 0.1, "range": "10.3 kJ/mol, of values near zero", "signs": "too near zero to tell"}, "of_which_zero_point_kJ_mol": -3.2, "reaction_entropy_at_298_K_J_mol_K": 7.7, "ωB97M-V_reaction_free_energy_at_1_bar_kJ_mol": {"100 °C": -13.0, "200 °C": -13.7, "300 °C": -14.4, "400 °C": -15.1}, "paths": [{"whole_spin": "singlet", "tries": 192, "path": "The lowest found. A lower one may exist.", "stages": [{"imaginary_mode_cm-1": "64i", "enthalpy_over_the_free_reactants_at_298_K_kJ_mol": {"ωB97M-V": -48.3, "PW6B95-D3(BJ)": -46.4, "PBE0-D3(BJ)": -39.8, "r²SCAN-D4": -43.3, "range": "8.5 kJ/mol, 19% of their mean size", "signs": "agree"}, "of_which_zero_point_kJ_mol": 12.7, "entropy_at_298_K_J_mol_K": -217.2, "parting": ["W–Cl 2.38 Å, order 0.94", "Al–C 3.06 Å, order 0.08"], "forming": ["W–C 2.17 Å, order 1.02", "Al–Cl 3.31 Å, order 0.05"], "other_bonds_between_the_two": ["O–Al 1.76 Å, order 0.89"], "charge_on_the_first_reactants_atoms_e": -0.16, "structure_Å": "W 0.00 0.00 0.00; C -2.11 -0.50 0.05; H -2.31 -1.57 0.18; H -2.63 0.06 0.84; H -2.54 -0.19 -0.91; C -0.18 -1.78 -1.21; H 0.88 -2.07 -1.36; H -0.60 -1.50 -2.19; H -0.73 -2.63 -0.80; C 0.33 -1.53 1.48; H 0.10 -1.04 2.44; H -0.31 -2.41 1.36; H 1.38 -1.84 1.52; Cl 1.64 1.06 1.36; O 0.85 0.58 -1.50; Al 1.26 2.28 -1.69; C -1.03 1.89 0.30; H -1.36 1.89 1.35; H -0.36 2.76 0.21; H -1.90 2.04 -0.35; C -0.04 3.33 -2.69; H -0.19 4.32 -2.24; H -1.02 2.83 -2.76; H 0.32 3.50 -3.72; C 3.04 2.87 -1.24; H 3.52 3.38 -2.10; H 3.01 3.59 -0.41; H 3.69 2.03 -0.93"}], "lowest_complexes_found": [{"what": "the reactants' complex", "enthalpy_over_the_free_reactants_at_298_K_kJ_mol": {"ωB97M-V": -55.6, "PW6B95-D3(BJ)": -64.7, "PBE0-D3(BJ)": -59.3, "r²SCAN-D4": -63.2, "range": "9.1 kJ/mol, 15% of their mean size", "signs": "agree"}, "entropy_at_298_K_J_mol_K": -192.6, "parting": ["W–Cl 2.27 Å, order 1.16", "Al–C 1.98 Å, order 0.98"], "forming": ["W–C 3.51 Å, order 0.08", "Al–Cl 4.17 Å, order 0.00"], "other_bonds_between_the_two": ["O–Al 2.00 Å, order 0.45"], "charge_on_the_first_reactants_atoms_e": 0.26}]}], "rates": {"°C": [100, 200, 300, 400], "log10_rate_constant_cm3_per_molecule_and_s": {"ωB97M-V": [-11.0, -12.1, -12.9, -13.3], "PW6B95-D3(BJ)": [-11.2, -12.3, -13.0, -13.5], "PBE0-D3(BJ)": [-12.1, -13.1, -13.6, -14.0], "r²SCAN-D4": [-11.7, -12.7, -13.3, -13.7], "range": [1.1, 1.0, 0.7, 0.7]}, "ωB97M-V_log10_chance_per_collision": [-1.4, -2.6, -3.4, -3.9], "ωB97M-V_limited_at_300_°C_by": "a saddle", "ωB97M-V_tunnelling_factor_at_the_highest_saddle": [1.0, 1.0, 1.0, 1.0]}, "doubts": ["Some of these results are doubtful; see the notes after them."], "notes_on_the_results": {"doubts": ["Its highest saddle lies below the free reactants in electronic energy, where transition-state theory overstates the rate. No barrier was sought on the way into the complex before it."]}, "run_times": ["search over shapes, conformers and spins, with the learned potential OrbMol-v2, 4 runs (10 to 18 atoms): 26 to 54 s each on 4 vCPUs (AMD EPYC).", "ωB97X-D3(BJ) relaxations and vibrations, and single points in four functionals, in PySCF, 2 runs (15 to 18 atoms): 758 to 1,112 s each on 8 vCPUs (AMD EPYC).", "ωB97X-D3(BJ) relaxations and vibrations, and single points in four functionals, in PySCF, 2 runs (10 to 13 atoms): 141 to 320 s each on 4 vCPUs (AMD EPYC).", "search for a reaction's path, with the learned potential OrbMol-v2, 2 runs (28 atoms): 1,351 to 2,707 s each on 16 vCPUs (AMD EPYC).", "ωB97X-D3(BJ) saddle search and vibrations, and single points in four functionals, in PySCF, 2 runs (28 atoms): 5,424 to 15,029 s each on 16 vCPUs (AMD EPYC).", "ωB97X-V saddle search and vibrations, and single points in four functionals, in PySCF (28 atoms): 22,813 s on 32 vCPUs (AMD EPYC).", "ωB97X-D3(BJ) relaxation of a complex, its vibrations, and single points in four functionals, in PySCF, 3 runs (28 atoms): 2,511 to 5,689 s each on 16 vCPUs (AMD EPYC).", "ωB97X-V relaxation of a complex, its vibrations, and single points in four functionals, in PySCF (28 atoms): 4,303 s on 32 vCPUs (AMD EPYC).", "CCSD(T) in a triple-zeta basis, and MP2 in that and a quadruple-zeta one, in PySCF, 2 runs (15 to 18 atoms): 1,869 to 3,445 s each on 16 vCPUs (AMD EPYC, Intel Xeon).", "CCSD(T) in a triple-zeta basis, and MP2 in that and a quadruple-zeta one, in PySCF, 2 runs (10 to 13 atoms): 167 to 398 s each on 8 vCPUs (AMD EPYC)."]}